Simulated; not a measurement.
{"series": "The ideal strength of rock-salt crystals in uniaxial strain normal to (1 1 0)", "what_changes": "the crystal", "about": "These values are gathered from the members' own records, and the series may have further members that aren't given here. A pair of members is compared in the methods that have both. The methods disagree on it if two put it in opposite orders, each by more than any stated margin, and it's otherwise too close to tell if one is within that margin. Signs are counted likewise. A percentage is null where the mean size is within the margin. Agreement between methods doesn't show that they're right.", "quantities": [{"quantity": "the peak stress, in GPa", "methods_and_checks": ["The ideal strength is the first peak of the true stress against the engineering strain, along a path that keeps the cell's periodicity and the symmetry that the load leaves. It is an upper bound for a crystal with no defects, and real ones usually fail far below it. Each functional followed its own path in VASP 6.6.1 (a patched build). Values of this sort haven't been checked against measurements."], "members": [{"member": "rock-salt TiN", "note": "In r²SCAN the path becomes unstable at about 8.6% strain and 35.8 GPa, which is 61% of its highest stress, by a soft phonon at q = (0.5, -0.5, 0). Beyond that the crystal would leave this path. It may fail there, or turn into a less symmetric form that carries more, which wasn't followed. At the highest stress, r²SCAN has a state with moments of up to 0.37 μB that is 6.2 meV an atom lower. On the same structure its stress is about 58.3 GPa, against 58.5 without spin.", "r2SCAN": 58.5, "PBEsol": 60.2, "RPBE": 51.2}, {"member": "rock-salt ZrN", "note": "In r²SCAN the path becomes unstable at about 15.2% strain and 42.1 GPa, which is 87% of its highest stress, by a soft phonon at q = (0.5, -0.5, 0). Beyond that the crystal would leave this path. It may fail there, or turn into a less symmetric form that carries more, which wasn't followed.", "r2SCAN": 48.4, "PBEsol": 50.7, "RPBE": 43.4}, {"member": "rock-salt NbN", "note": "In r²SCAN this structure is unstable, or nearly so, even with no load: its lowest phonon is 10.63i THz at q = (1, 0, 0), and its stiffness's least eigenvalue 65 GPa. So the values are those of a crystal that may distort only as far as its cell and symmetry allow.", "r2SCAN": 49.7, "PBEsol": 51.4, "RPBE": 43.4}], "agreement": {"margin": 0.2, "all methods": {"on_each_member's_sign": {"agree": 3, "disagree": 0}, "on_each_pair's_order": {"agree": 2, "disagree": 0, "too_close_to_tell": 1}}, "PBEsol against r2SCAN": {"on_each_member's_sign": {"agree": 3, "disagree": 0}, "on_each_pair's_order": {"agree": 3, "disagree": 0}, "mean_difference": 1.9, "mean_absolute_difference_as_percent_of_the_mean_size": 3.6, "mean_absolute_difference_in_changes_between_members_as_percent_of_their_mean_size": 5.9}, "RPBE against r2SCAN": {"on_each_member's_sign": {"agree": 3, "disagree": 0}, "on_each_pair's_order": {"agree": 2, "disagree": 0, "too_close_to_tell": 1}, "mean_difference": -6.2, "mean_absolute_difference_as_percent_of_the_mean_size": 11.9, "mean_absolute_difference_in_changes_between_members_as_percent_of_their_mean_size": 22.8}}}, {"quantity": "the strain at the peak, in per cent", "methods_and_checks": ["The ideal strength is the first peak of the true stress against the engineering strain, along a path that keeps the cell's periodicity and the symmetry that the load leaves. It is an upper bound for a crystal with no defects, and real ones usually fail far below it. Each functional followed its own path in VASP 6.6.1 (a patched build). Values of this sort haven't been checked against measurements."], "members": [{"member": "rock-salt TiN", "note": "In r²SCAN the path becomes unstable at about 8.6% strain and 35.8 GPa, which is 61% of its highest stress, by a soft phonon at q = (0.5, -0.5, 0). Beyond that the crystal would leave this path. It may fail there, or turn into a less symmetric form that carries more, which wasn't followed. At the highest stress, r²SCAN has a state with moments of up to 0.37 μB that is 6.2 meV an atom lower. On the same structure its stress is about 58.3 GPa, against 58.5 without spin.", "r2SCAN": 30.0, "PBEsol": 30.0, "RPBE": 30.0}, {"member": "rock-salt ZrN", "note": "In r²SCAN the path becomes unstable at about 15.2% strain and 42.1 GPa, which is 87% of its highest stress, by a soft phonon at q = (0.5, -0.5, 0). Beyond that the crystal would leave this path. It may fail there, or turn into a less symmetric form that carries more, which wasn't followed.", "r2SCAN": 27.0, "PBEsol": 27.0, "RPBE": 27.0}, {"member": "rock-salt NbN", "note": "In r²SCAN this structure is unstable, or nearly so, even with no load: its lowest phonon is 10.63i THz at q = (1, 0, 0), and its stiffness's least eigenvalue 65 GPa. So the values are those of a crystal that may distort only as far as its cell and symmetry allow.", "r2SCAN": 39.0, "PBEsol": 33.0, "RPBE": 33.0}], "agreement": {"margin": 2.0, "all methods": {"on_each_member's_sign": {"agree": 3, "disagree": 0}, "on_each_pair's_order": {"agree": 3, "disagree": 0}}, "PBEsol against r2SCAN": {"on_each_member's_sign": {"agree": 3, "disagree": 0}, "on_each_pair's_order": {"agree": 3, "disagree": 0}, "mean_difference": -2.0, "mean_absolute_difference_as_percent_of_the_mean_size": 6.2, "mean_absolute_difference_in_changes_between_members_as_percent_of_their_mean_size": 50.0}, "RPBE against r2SCAN": {"on_each_member's_sign": {"agree": 3, "disagree": 0}, "on_each_pair's_order": {"agree": 3, "disagree": 0}, "mean_difference": -2.0, "mean_absolute_difference_as_percent_of_the_mean_size": 6.2, "mean_absolute_difference_in_changes_between_members_as_percent_of_their_mean_size": 50.0}}}]}